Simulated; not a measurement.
{"property": "structure and energy of a dislocation's core", "host": "SiC", "host_structure": "zinc-blende", "dislocation": "perfect 60° dislocation", "burgers_vector": "1/2⟨110⟩, 3.08 Å long", "line": "⟨110⟩", "glide_plane": "{111}", "form": "Si core: glide set, with a 5/7 ring and its core atoms paired along the line; C core: another bonding, which relaxed from the start 'glide set, with a 5/7 ring and its core atoms paired along the line' (rings as seen along the line)", "series": "The perfect 60° dislocation by host and by form, and the dislocations of 3C-SiC.", "cell": "A periodic cell of 288 atoms, 6.2 Å long along the line, has two straight dislocations of opposite sign. Each lies 15 Å from the nearest other, and the cell was strained to cancel its mean stress, except along the line. They were begun undissociated, and the cell is too small for widely split partials. The two cores are chemically unlike.", "method": "Plane-wave PAW DFT, at 0 K, with no vibrations or spin–orbit coupling. Every run has a cutoff of 330 eV (the middle of its fade, and below the program's default for many elements) and Gaussian smearing of 0.01 eV. r²SCAN relaxed the structures, at its own lattice. The values in HSE06 and a dielectric-dependent r²SCAN hybrid (15.3% exact exchange, which is 1/ε∞ in r²SCAN) are single points on those. Each supercell's energy follows the DFT code's search for lower electronic states, magnetic ones included. Forces are under 0.005 eV/Å on a 1×1×2 k-mesh that is shifted by a quarter step. The final energies and bands are on Γ-centred meshes, of 1×1×6 in r²SCAN, and 1×1×4 in HSE06 and the dielectric-dependent r²SCAN hybrid.", "search": "Classical potentials, fitted to other crystals of this sort or to this one, relaxed 9527 starts from elasticity, some after heating. DFT relaxed 4 of their low or well-known forms. The learned potential PET-MAD then relaxed 320 random leaps from the lowest, and DFT relaxed 2 of its other forms. Only neutral, stoichiometric cells of this period were tried.", "definition": "Energies are for each Å of one dislocation, as the mean of the two. The excess is over the same atoms in the perfect crystal, and depends on this cell. The core's energy is that less the array's anisotropic elastic energy, such that a lone dipole of width d along x has 2 E_core + 2 K ln(d/b). So it depends on the choice of b as the core's radius. The excess volume is the cell's over the crystal's for the same atoms, at the crystal's length along the line. Forms are compared by the core's energy, with r²SCAN's elastic energies in every method.", "known_errors": "This kind of calculation missed its check against measurements. Only 4 of 11 HSE06 level depths were within a factor of 1.5 (median error 61%), and those of partials in CdTe, ZnSe and GaN, which charge each other in these cells, were 680–850% too deep. r²SCAN matched 9 of 11 imaged forms, no better than guessing, missing AlN's edge and GaN's mixed core. Two spacings in CdTe were 1% and 11% too wide. Energies and bond lengths are unchecked. For the lowest forms of 12 partials and Lomer dislocations, a cell with 1.8 times the atoms changed the core's energy by 0.005 eV/Å (2%) on average, and the array's HSE06 gap by 0.05 eV (5%). Split and metallic cores can change several times as much. In 19 random cases, twice as many leaps from another seed found a lower form twice, by up to 0.015 eV/Å (4%), and once missed the first search's, by 0.07 eV/Å (12%). In 58 tests of r²SCAN, PBEsol and RPBE on small cells, these settings gave forces within 0.5% of those at 600 eV with the default cores.", "excess_energy_eV_per_ang": {"r²SCAN": 2.461, "HSE06": 2.44, "dielectric-dependent r²SCAN hybrid": 2.531}, "in_r²SCAN": {"core_energy_eV_per_ang": 0.933, "elastic_energy_eV_per_ang": 1.529, "prefactor_K_eV_per_ang": 1.076, "excess_volume_ang3_per_ang": 1.7, "crystal": {"lattice_ang": {"a": 4.356}, "stiffness_GPa": {"C11": 413, "C12": 134, "C44": 260}}}, "forms": {"energy_over_r²SCAN's_lowest_form_eV_per_ang": {"Si core: glide set, with a 5/7 ring and its core atoms paired along the line; C core: glide set, with a 5/7 ring and a single period (rings as seen along the line)": {"r²SCAN": 0.0, "HSE06": 0.0, "dielectric-dependent r²SCAN hybrid": 0.0}, "Si core: glide set, with a 5/7 ring and its core atoms paired along the line; C core: another bonding, which relaxed from the start 'glide set, with a 5/7 ring and its core atoms paired along the line' (rings as seen along the line)": {"r²SCAN": 0.017, "HSE06": -0.002, "dielectric-dependent r²SCAN hybrid": 0.016}, "another bonding, which relaxed from the start 'shuffle set, with a fivefold column'": {"r²SCAN": 0.353, "HSE06": 0.392, "dielectric-dependent r²SCAN hybrid": 0.362}}}, "Kohn_Sham_levels": {"about": "In eV above the perfect crystal's valence edge, as the potential at the atoms farthest from the cores places it, and at the mesh's k-points. Each lowest_empty_level includes any fall that r²SCAN finds on a mesh with 3×3 points across the line, which catches valleys away from Γ. They include the shifts from the array's strain. Where has_gap is false, bands overlap or are partly filled. bands has up to four filled and four empty ones that reach into the gap (in a magnetic cell each is one spin's), each as its lowest and highest level, its filling, and at its end nearest mid-gap its shares within 2.3 bonds of the Si core and the C core (where an even spread gives 0.12).", "r²SCAN": {"crystal's_gap": 1.72, "highest_filled_level": 0.94, "lowest_empty_level": 1.6, "has_gap": true}, "HSE06": {"crystal's_gap": 2.23, "highest_filled_level": 1.04, "lowest_empty_level": 2.11, "has_gap": true, "bands": [[-0.03, 0.17, 1.0, 0.05, 0.59], [-0.01, 0.19, 1.0, 0.08, 0.16], [0.23, 0.31, 1.0, 0.0, 0.83], [0.41, 1.04, 1.0, 0.9, 0.0], [2.11, 3.43, 0.0, 0.1, 0.11]]}, "dielectric-dependent r²SCAN hybrid": {"crystal's_gap": 2.6, "highest_filled_level": 1.05, "lowest_empty_level": 2.48, "has_gap": true}}, "structure_in_r²SCAN": {"about": "z is along the line, and y normal to {111}. The atoms nearest to a core are given as element, x, y and z in Å from its middle, and Löwdin charge in e (less the cell's mean). Atoms count as bonded within 1.2 times the crystal's bond, and like ones that share no unlike neighbour within 1.22 times their covalent radii's sum and 1.4 bonds (1.5 if both lack a neighbour). A core is named after the element of most of its oddly bonded atoms.", "cell_ang": [[14.61, -15.19, -0.77], [17.42, 15.19, 0.45], [0.0, 0.0, 6.16]], "Si core": {"period_ang": 6.16, "in_6.16_ang_of_line": {"rings_of_3_4_5_or_7_atoms": {"5": 5, "7": 6}, "atoms_without_their_four_usual_neighbours": {"Si bonded to 2 C and 2 Si": 2, "Si bonded to 3 C and 1 Si": 2}}, "shortest_and_longest_bonds_ang": {"Si–C": [1.81, 2.15], "Si–Si": [2.22, 2.42]}, "least_and_greatest_bond_angle_deg": [82, 141], "least_and_greatest_Voronoi_volume_percent_over_the_crystal's": [-9.1, 25.4], "electron's_potential_energy_around_it_over_the_far_atoms'_eV": -0.01, "atoms": ["Si -0.47 1.31 5.07 0.46", "Si -0.47 1.33 1.33 0.48", "Si 1.62 1.12 2.31 0.75", "C -1.95 0.32 4.76 -1.02", "C -1.95 0.36 1.70 -1.03", "Si -1.38 -1.47 1.91 0.99", "Si 1.72 1.08 5.38 0.79", "C -0.30 -2.01 0.44 -0.95", "Si -1.39 -1.49 4.98 0.99", "C -0.30 -2.02 3.52 -0.95", "Si 1.78 -1.52 3.72 0.99", "Si 1.78 -1.51 0.65 0.98", "C 2.37 0.31 3.81 -1.03", "C 2.37 0.32 0.76 -1.03", "Si -2.85 0.98 3.20 1.07", "Si -2.89 0.96 0.11 1.05", "C -0.63 3.05 4.46 -1.08", "C -0.64 3.15 1.37 -1.08", "C 2.62 -2.22 5.27 -1.00", "C 2.62 -2.23 2.19 -1.00", "C 1.92 2.94 5.67 -1.06", "C 1.91 2.95 2.59 -1.06"]}, "C core": {"period_ang": 6.16, "in_6.16_ang_of_line": {"rings_of_3_4_5_or_7_atoms": {"5": 2, "7": 6}, "atoms_without_their_four_usual_neighbours": {"C bonded to 1 C and 2 Si": 2, "C bonded to 1 C and 3 Si": 2}}, "shortest_and_longest_bonds_ang": {"Si–C": [1.8, 2.12], "C–C": [1.51, 1.63]}, "least_and_greatest_bond_angle_deg": [91, 140], "least_and_greatest_Voronoi_volume_percent_over_the_crystal's": [-13.2, 14.0], "electron's_potential_energy_around_it_over_the_far_atoms'_eV": -0.08, "atoms": ["C 0.47 -0.03 2.10 -0.47", "C 0.57 -0.07 0.25 -0.54", "C -0.84 0.05 5.60 -0.77", "C -1.01 0.10 2.35 -0.75", "Si -1.55 0.86 3.98 1.00", "Si -1.74 0.89 0.85 1.06", "Si 0.96 -1.80 3.16 1.00", "Si 0.98 -1.87 0.23 1.10", "Si 2.02 0.86 2.71 0.98", "Si -1.43 -1.74 5.20 1.05", "Si 2.10 0.85 5.94 1.03", "Si -1.50 -1.74 2.08 1.08", "C -0.71 -2.40 3.57 -1.08", "C -0.71 -2.47 0.52 -1.09", "C 1.79 -2.36 4.77 -1.05", "C 2.98 0.25 4.38 -1.01", "C -1.21 2.76 4.01 -0.99", "C -1.25 2.77 0.91 -0.99", "C 1.88 -2.46 1.70 -1.09", "C 3.13 0.25 1.32 -1.04", "C 1.72 2.74 5.74 -1.00", "C 1.72 2.76 2.65 -1.00", "Si 0.70 3.34 1.05 0.99", "Si 0.72 3.34 4.14 0.99", "C -3.49 0.30 3.88 -1.02"]}}, "run_times": ["r²SCAN relaxations of a clean dipole's atoms and cell, in the DFT code, 3 runs (288 atoms): 438 to 1,151 s each on 8 vCPUs (AMD EPYC).", "r²SCAN band edges of a clean dipole, in the DFT code, 2 runs (288 atoms): 21 to 31 s each on 16 vCPUs (AMD EPYC).", "r²SCAN band edges of a clean dipole, in the DFT code (288 atoms): 16 s on one H100.", "r²SCAN single point of a clean dipole, with a search for lower electronic states, in the DFT code (288 atoms): 288 s on 8 vCPUs (AMD EPYC).", "HSE06 single point of a clean dipole, with a search for lower electronic states, in the DFT code (288 atoms): 18 s on one H200.", "dielectric-dependent r²SCAN hybrid single point of a clean dipole, with a search for lower electronic states, in the DFT code (288 atoms): 40 s on one H200.", "a search for other forms of the cores, with the learned potential PET-MAD, 2 runs (288 atoms): 503 to 779 s each on 16 vCPUs (AMD EPYC, Intel Xeon).", "r²SCAN single point of the perfect supercell, with a search for lower electronic states, in the DFT code (288 atoms): 140 s on 8 vCPUs (AMD EPYC).", "HSE06 single point of the perfect supercell, with a search for lower electronic states, in the DFT code (288 atoms): 17 s on one H100.", "dielectric-dependent r²SCAN hybrid single point of the perfect supercell, with a search for lower electronic states, in the DFT code (288 atoms): 25 s on one H200."]}